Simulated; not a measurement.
{"formula": "La3NiGeS7", "space_group": "P1", "property": "magnetic ground state among collinear orders", "method": {"name": "r²SCAN", "program": "dft", "known_error": "On insulators without a U in our tests, it told rightly whether a magnet has a net moment or is an antiferromagnet in 124 of 135, missed measured ordered moments by 0.4 μB on average, and gave an order to 9 of 22 that really have none. Its competing phases and elements may have used any of our builds. Put on one zero, their energies agreed within 0.13 meV per atom in nine of ten, but about one magnetic run in fifty ended in another state."}, "notes": ["The moments are spins alone, and a site's is that within a sphere whose radius is about 0.4 of its atom's shortest bond.", "A label such as Ni2 counts that element's sites, in the structure's order."], "caution": "Some of these results are doubtful; see the notes after them.", "values": {"magnetic_order": "antiferromagnetic", "kind_of_order_is_decided_in_this_method": true, "net_moment_μB_per_formula_unit": 0.0, "site_moments_μB": {"Ni2": [0.75, -0.75], "Ni1": [1.02, -1.02], "S8": [0.04, -0.04]}, "list_of_orders_from_another_structure_or_filling": [{"order": "spins opposed in none of the Ni–Ni pairs at 2.94 Å and 2/3 at 10.38 Å", "energy_meV_per_magnetic_atom": -66}, {"order": "the ground state's order (spins opposed in half of the Ni–Ni pairs at 2.94 Å and 2/3 at 10.38 Å)", "energy_meV_per_magnetic_atom": -60}, {"order": "parallel spins", "energy_meV_per_magnetic_atom": 0}, {"order": "spins opposed in all of the Ni–Ni pairs at 2.94 Å and 2/3 at 10.38 Å", "energy_meV_per_magnetic_atom": 6.4}]}, "structure": {"cell": {"a": 5.9, "b": 10.365, "c": 10.368, "alpha": 60.11, "beta": 89.91, "gamma": 89.92}, "sites": [["La", "1a", 0, 0, 0], ["La", "1a", 0, 0.8979, 0.5207], ["La", "1a", 0.4937, 0.5381, 0.747], ["La", "1a", 0.4951, 0.6458, 0.2336], ["La", "1a", 0.4977, 0.1291, 0.6435], ["La", "1a", 0.9994, 0.4174, 0.1039], ["Ni", "1a", 0.5653, 0.7673, 0.8746], ["Ni", "1a", 0.9905, 0.7728, 0.8752], ["Ge", "1a", 0.418, 0.1056, 0.2084], ["Ge", "1a", 0.9111, 0.4384, 0.5416], ["S", "1a", 0.0112, 0.6132, 0.7884], ["S", "1a", 0.0123, 0.6848, 0.1215], ["S", "1a", 0.013, 0.0182, 0.7149], ["S", "1a", 0.2683, 0.1864, 0.3525], ["S", "1a", 0.2702, 0.2492, 0.983], ["S", "1a", 0.2702, 0.8805, 0.2886], ["S", "1a", 0.2816, 0.4382, 0.5412], ["S", "1a", 0.5161, 0.9271, 0.9594], ["S", "1a", 0.517, 0.525, 0.0356], ["S", "1a", 0.5183, 0.8604, 0.6295], ["S", "1a", 0.7645, 0.358, 0.3971], ["S", "1a", 0.7642, 0.6637, 0.4616], ["S", "1a", 0.7652, 0.2937, 0.767], ["S", "1a", 0.7876, 0.1048, 0.2079]], "relaxed_in": "r²SCAN", "starting_structure": "a guess, made by putting other elements into another crystal's structure, and relaxing or resizing it with learned potentials"}, "ground_state": {"method": "r²SCAN", "program": "dft", "energy_above_hull_meV_per_atom": 15}, "notes_on_the_results": {"notes": ["By their coarse meshes of k-points, the list's energies can be several meV off.", "The crystal's relaxation began in space group P6_3 with 24 atoms in the primitive cell, and didn't keep that symmetry.", "Spins are parallel out to 2.51 Å, and opposed in all of the Ni1–Ni2 pairs at 3.39 Å. The spins form (101) layers 2.1 to 2.8 Å apart, two up and two down.", "This is the lowest state found from 11 collinear starts. The list's distances and energies, per Ni, are from rougher runs with fewer k-points, on the structure to which parallel spins first relaxed. With the two compared states relaxed and with the full k-points, this state lies 5.1 meV per Ni below parallel spins. The order that is lowest in the list ends 56 meV per Ni above this one. The list leaves out further states, from +20 up. In the list, the states at −66 and 0 are metals.", "Parallel spins gain 126 meV per Ni on leaving the crystal's symmetry, under which the electrons share a degenerate level's orbitals equally. That comes from filling some of those orbitals rather than others, together with the distortion, and mostly from the filling if the atoms hardly move. The comparison of the orders allows for it.", "The list is from before parallel spins gained 126 meV per Ni, so its differences hold much of that gain, and aren't couplings of the spins.", "Without a U, the gap in r²SCAN of a compound with moments on an open d shell can be several times too narrow."]}}